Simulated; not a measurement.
{"material": "Pmc2₁ ScAlN₂(010) [wurtzite (10-10)] on Pm-3m RbGeI₃(110)", "family": "junctions of semiconductors and insulators", "design": {"substrate": "RbGeI3", "film": "ScAlN2", "fit": 1}, "method": "One abrupt interface between two stoichiometric slabs in vacuum, at 0 K, with the film strained to the substrate. Indices are on the axes of each space group's standard setting. Each crystal was relaxed beforehand in r²SCAN+rVV10 in VASP. The learned potential PET-MAD ranked its faces and endings, and with D3 chose the arrangement, and but for magnetic metals and some other magnets set the film's thinning and inner displacements and each slab's far face, which DFT holds as they are. r²SCAN+rVV10 in our DFT code (PAW, 480 eV, dipole correction) relaxed up to 6 Å on each side of the interface, and the same atoms of each slab alone, for up to three pairs of endings. The values are those of the pair with the highest work of separation less the cost of its two cuts, which is the potential's less what the bare slabs gain in DFT. Band edges are those of the unstrained bulk crystals in HSE06, plus any spin–orbit shift from r²SCAN in VASP, lined up by the atoms' potentials in each slab's middle, and followed to the interface along any field there.", "check_against_measurements": {"summary": "The valence offsets were compared with published measurements on 103 pairs, whatever face was measured, and the conduction offsets on 40, many of them derived from measured gaps. They were 0.91 and 0.93 eV off (root mean square). Half of the valence offsets were within 0.38 eV, but 19 missed by over 1 eV, and the worst by 3.9 eV. Sorted afterwards, those with a face that is said to be made neutral by a partly filled plane, or with a warning of a field, did no better than predicting no change, and those with a gap of over 6 eV were about 1.2 eV off. The work and the dipole are unchecked. About a fifth of the library was added after this comparison: most of its magnets, ordered alloys and semimetals, every crystal of over 24 atoms, and those with Pr, Nd or a noble gas.", "properties": {"valence offset": {"bar": "missed, with a mean error in a change of 0.92 eV, against a bar of 0.35 and 1.76 for predicting no change", "least_change_taken_as_resolved": "0.95 eV"}, "conduction offset": {"bar": "missed, with a mean error in a change of 0.70 eV, against a bar of 0.35 and 1.42 for predicting no change", "least_change_taken_as_resolved": "0.95 eV"}}}, "warnings": ["Under this face, ScAlN₂'s ordered cell has planes with unlike shares of Sc and Al, where a random alloy's are alike. So its bare levels and the values belong to this ordering and ending, and needn't be the alloy's.", "ScAlN₂ is a small ordered cell, which stands for a crystal whose mixed atoms are usually disordered. Its gap and band edges may differ from a random one's by a few tenths of an eV.", "Nothing tests how far the two crystals would react in time, or whether this interface could be grown. Other faces, endings or oxygen contents can give very different values."], "caution": "Some of these results are doubtful; see the notes after them.", "substrate": {"formula": "RbGeI3", "space_group": "Pm-3m", "lattice_lengths_A": [5.826, 5.826, 5.826], "face": "(110)", "cells_in_the_ending": 1, "outer_planes_before_relaxing": "I, RbGeI at 2.1 Å (the cut goes through a plane of I₂, and leaves it partly filled, with I)", "on_the_relaxed_bare_face": "each element's outermost atom lies at a depth of 0.0 Å for I, 1.4 Å for Ge and 2.1 Å for Rb", "hse06_gap_eV": 0.36, "r2scan_rvv10_gap_without_spin_orbit_coupling_eV": 0.33, "spin_orbit_coupling_included": true, "bare_ionisation_energy_eV": 4.83, "bare_electron_affinity_eV": 4.47}, "film": {"formula": "ScAlN2", "space_group": "Pmc2_1", "lattice_lengths_A": [3.322, 5.916, 4.934], "face": "(010)", "cells_in_the_ending": 1, "outer_planes_before_relaxing": "ScN, AlN at 1.0 Å, AlN at 2.8 Å", "on_the_relaxed_bare_face": "each element's outermost atom lies at a depth of 0.0 Å for Sc, 0.0 Å for N and 0.9 Å for Al", "note": "The lattice lengths are the unstrained crystal's, and the bare levels the strained film's.", "hse06_gap_eV": 4.21, "r2scan_rvv10_gap_without_spin_orbit_coupling_eV": 3.37, "spin_orbit_coupling_included": false, "bare_ionisation_energy_eV": 4.63, "bare_electron_affinity_eV": 0.42}, "fit": "3 cells of ScAlN₂(010) on 1 of RbGeI₃(110), with [10-1] along [001], in 48.0 Å² and 126 atoms; the film is strained by +1.3% and −3.6% in the plane and +1.4% along its normal", "values": {"valence_offset_eV": -3.18, "conduction_offset_eV": 0.67, "work_of_separation_J_per_m2": 1.28, "shortest_distance_across_A": 1.85, "interface_dipole_eV": -3.37, "alignment": "straddling (type I), with the lower conduction edge in RbGeI₃ and the higher valence edge in RbGeI₃"}, "standard_errors": {}, "definitions": {"valence_offset_eV": "The film's valence edge less the substrate's.", "conduction_offset_eV": "The film's conduction edge less the substrate's.", "work_of_separation_J_per_m2": "The energy to part the interface into two relaxed slabs, with the film still strained.", "shortest_distance_across_A": "The shortest distance between an atom of the substrate and one of the film.", "interface_dipole_eV": "How far joining raises the film's levels against the substrate's, from where a common vacuum level puts them."}, "search": ["the learned potential PET-MAD, with D3's dispersion, relaxed 32 placings, and has a work of separation of 1.33 J/m² for this one", "RbGeI₃ ends, before relaxing and in one cell of its face, in I, RbGeI at 2.1 Å (the cut goes through a plane of I₂, and leaves it partly filled, with I)", "ScAlN₂ ends, before relaxing and in one cell of its face, in ScN, AlN at 1.0 Å, AlN at 2.8 Å", "ScAlN₂'s indices are on its ordered cell's axes, and its (010) is the (10-10) face of its parent wurtzite"], "other_endings": [], "bonding": "shortest distance across 1.85 Å (N–Ge, the film's atom first); contacts within 1.17 times their covalent radii and 0.7 Å of both atoms' shortest: N–Ge 2.1 per nm² at 1.85 Å, Sc–I 8.3 per nm² at 2.92–3.27 Å", "structure": {"cell_A": [[5.826, 0.0, 0.0], [0.0, 8.239, 0.0], [0.0, 0.0, 61.44]], "symbols": "I Rb Ge I I I Rb Ge I I I Rb Ge I I I Rb Ge I I I Rb Ge I I I Rb Ge I I Sc N Al N N Al N Sc Sc N Al N N Al N Sc Sc N Al N N Al N Sc Sc N Al N N Al N Sc Sc N Al N N Al N Sc Sc N Al N N Al N Sc Sc N Al N N Al N Sc Sc N Al N N Al N Sc Sc N Al N N Al N Sc Sc N Al N N Al N Sc Sc N Al N N Al N Sc Sc N Al N N Al N Sc", "substrate_atoms": 30, "positions_from_the_learned_potential_A": [[2.94, 2.89, 6.68], [0.01, 4.06, 8.77], [2.96, 0.57, 8.09], [5.8, 0.08, 8.14], [2.91, 5.96, 10.24], [2.92, 1.71, 10.62], [0.0, 0.0, 12.47], [2.91, 4.12, 12.47], [0.0, 4.12, 12.47], [2.91, 2.06, 14.53], [2.91, 6.18, 14.53], [0.0, 4.12, 16.59], [2.91, 0.0, 16.59], [0.0, 0.0, 16.59], [2.91, 6.18, 18.65], [2.91, 2.06, 18.65], [0.0, 0.0, 20.71], [2.91, 4.12, 20.71], [0.0, 4.12, 20.71], [2.91, 2.06, 22.77], [2.91, 6.18, 22.77], [0.0, 4.12, 24.83], [2.91, 0.0, 24.83], [0.0, 0.0, 24.83], [2.93, 6.04, 26.8], [2.92, 2.0, 27.05], [5.82, 8.2, 28.29], [3.48, 4.7, 31.15], [0.45, 4.59, 30.35], [2.89, 7.64, 30.5], [3.44, 4.93, 54.76], [5.61, 3.4, 54.74], [0.49, 4.96, 53.87], [4.74, 6.08, 53.73], [0.85, 4.71, 52.03], [2.39, 3.62, 51.92], [3.62, 4.81, 51.0], [5.4, 3.55, 50.95], [3.46, 4.92, 48.85], [5.56, 3.44, 48.81], [0.45, 4.98, 47.86], [4.73, 6.08, 47.75], [0.85, 4.7, 46.06], [2.39, 3.61, 45.95], [3.62, 4.81, 45.01], [5.4, 3.55, 44.96], [3.46, 4.92, 42.86], [5.56, 3.44, 42.81], [0.45, 4.98, 41.87], [4.73, 6.08, 41.75], [0.85, 4.7, 40.07], [2.39, 3.61, 39.96], [3.62, 4.81, 39.01], [5.4, 3.55, 38.96], [3.46, 4.93, 36.89], [5.59, 3.44, 36.81], [0.45, 5.0, 35.87], [4.71, 6.06, 35.75], [0.93, 4.74, 34.07], [2.49, 3.59, 34.01], [3.7, 4.77, 32.98], [5.75, 3.38, 32.99], [5.38, 7.68, 54.76], [1.73, 6.15, 54.74], [2.43, 7.71, 53.87], [0.85, 0.59, 53.73], [2.79, 7.46, 52.03], [4.33, 6.37, 51.92], [5.56, 7.56, 51.0], [1.52, 6.3, 50.95], [5.4, 7.66, 48.85], [1.67, 6.18, 48.81], [2.39, 7.73, 47.86], [0.85, 0.59, 47.75], [2.79, 7.45, 46.06], [4.33, 6.36, 45.95], [5.56, 7.55, 45.01], [1.51, 6.29, 44.96], [5.4, 7.66, 42.86], [1.67, 6.18, 42.81], [2.39, 7.73, 41.87], [0.85, 0.59, 41.75], [2.79, 7.45, 40.07], [4.33, 6.36, 39.96], [5.56, 7.55, 39.01], [1.51, 6.29, 38.96], [5.38, 7.65, 36.88], [1.66, 6.18, 36.82], [2.35, 7.73, 35.9], [0.81, 0.6, 35.83], [2.7, 7.43, 34.08], [4.3, 6.39, 33.98], [5.51, 7.57, 33.15], [1.33, 6.42, 32.91], [1.5, 2.19, 54.76], [3.67, 0.65, 54.74], [4.37, 2.22, 53.87], [2.8, 3.33, 53.73], [4.73, 1.96, 52.03], [0.45, 0.87, 51.92], [1.68, 2.06, 51.0], [3.46, 0.8, 50.95], [1.52, 2.17, 48.85], [3.62, 0.69, 48.81], [4.33, 2.24, 47.86], [2.79, 3.33, 47.75], [4.73, 1.96, 46.06], [0.45, 0.86, 45.95], [1.68, 2.06, 45.01], [3.45, 0.8, 44.96], [1.52, 2.17, 42.86], [3.62, 0.69, 42.81], [4.33, 2.24, 41.87], [2.79, 3.33, 41.75], [4.73, 1.96, 40.07], [0.45, 0.86, 39.96], [1.68, 2.06, 39.01], [3.45, 0.8, 38.96], [1.53, 2.19, 36.88], [3.61, 0.68, 36.81], [4.36, 2.24, 35.89], [2.83, 3.35, 35.8], [4.71, 1.99, 34.06], [0.43, 0.83, 34.02], [1.68, 2.07, 33.17], [3.41, 0.78, 33.03]], "relaxed_positions_A": [[2.94, 2.89, 6.68], [0.01, 4.06, 8.77], [2.96, 0.57, 8.09], [5.8, 0.08, 8.14], [2.91, 5.96, 10.24], [2.92, 1.71, 10.62], [0.0, 0.0, 12.47], [2.91, 4.12, 12.47], [0.0, 4.12, 12.47], [2.91, 2.06, 14.53], [2.91, 6.18, 14.53], [0.0, 4.12, 16.59], [2.91, 0.0, 16.59], [0.0, 0.0, 16.59], [2.91, 6.18, 18.65], [2.91, 2.06, 18.65], [0.0, 0.0, 20.71], [2.91, 4.12, 20.71], [0.0, 4.12, 20.71], [2.91, 2.06, 22.77], [2.91, 6.18, 22.77], [0.0, 4.12, 24.83], [2.91, 0.0, 24.83], [0.0, 0.0, 24.83], [2.93, 6.03, 26.87], [2.93, 1.97, 27.14], [5.84, 8.13, 28.24], [3.48, 4.7, 31.13], [0.46, 4.59, 30.34], [2.91, 7.64, 30.5], [3.44, 4.94, 54.76], [5.61, 3.41, 54.74], [0.48, 4.97, 53.87], [4.73, 6.09, 53.72], [0.84, 4.72, 52.03], [2.38, 3.63, 51.92], [3.61, 4.82, 51.0], [5.4, 3.56, 50.95], [3.45, 4.93, 48.85], [5.55, 3.44, 48.81], [0.44, 4.99, 47.86], [4.72, 6.09, 47.75], [0.84, 4.71, 46.06], [2.38, 3.62, 45.95], [3.61, 4.81, 45.01], [5.39, 3.55, 44.96], [3.45, 4.93, 42.86], [5.55, 3.44, 42.81], [0.44, 4.99, 41.87], [4.72, 6.09, 41.75], [0.84, 4.71, 40.07], [2.38, 3.62, 39.96], [3.61, 4.81, 39.01], [5.39, 3.55, 38.96], [3.45, 4.94, 36.88], [5.58, 3.44, 36.82], [0.45, 5.0, 35.86], [4.71, 6.06, 35.75], [0.92, 4.74, 34.06], [2.47, 3.6, 33.99], [3.7, 4.76, 32.97], [5.72, 3.4, 32.99], [5.38, 7.69, 54.76], [1.72, 6.15, 54.74], [2.42, 7.72, 53.87], [0.85, 0.59, 53.72], [2.78, 7.46, 52.03], [4.32, 6.37, 51.92], [5.55, 7.56, 51.0], [1.51, 6.3, 50.95], [5.39, 7.67, 48.85], [1.67, 6.19, 48.81], [2.38, 7.74, 47.86], [0.84, 0.59, 47.75], [2.78, 7.46, 46.06], [4.32, 6.36, 45.95], [5.55, 7.56, 45.01], [1.51, 6.3, 44.96], [5.39, 7.67, 42.86], [1.67, 6.19, 42.81], [2.38, 7.74, 41.87], [0.84, 0.59, 41.75], [2.78, 7.46, 40.07], [4.32, 6.36, 39.96], [5.55, 7.56, 39.01], [1.51, 6.3, 38.96], [5.37, 7.66, 36.87], [1.66, 6.18, 36.82], [2.35, 7.74, 35.89], [0.81, 0.6, 35.82], [2.7, 7.43, 34.08], [4.3, 6.39, 33.97], [5.52, 7.56, 33.16], [1.32, 6.42, 32.91], [1.49, 2.19, 54.76], [3.67, 0.66, 54.74], [4.37, 2.22, 53.87], [2.79, 3.34, 53.72], [4.72, 1.97, 52.03], [0.44, 0.88, 51.92], [1.67, 2.07, 51.0], [3.45, 0.81, 50.95], [1.51, 2.18, 48.85], [3.61, 0.7, 48.81], [4.33, 2.24, 47.86], [2.78, 3.34, 47.75], [4.72, 1.96, 46.06], [0.44, 0.87, 45.95], [1.67, 2.07, 45.01], [3.45, 0.81, 44.96], [1.51, 2.18, 42.86], [3.61, 0.7, 42.81], [4.33, 2.24, 41.87], [2.78, 3.34, 41.75], [4.72, 1.96, 40.07], [0.44, 0.87, 39.96], [1.67, 2.07, 39.01], [3.45, 0.81, 38.96], [1.52, 2.19, 36.87], [3.6, 0.69, 36.81], [4.35, 2.25, 35.89], [2.82, 3.35, 35.79], [4.7, 2.0, 34.06], [0.42, 0.84, 34.01], [1.67, 2.07, 33.17], [3.38, 0.8, 33.02]], "largest_force_eV_per_A": 0.044}, "notes_on_the_results": {"warnings": ["RbGeI₃'s bare levels, and so the dipole, are those of its partly filled plane, and may be far from a real surface's. So may the line-up, where the crystals hardly bond.", "The joined cell has rearranged, moving an atom of Ge in RbGeI₃ by 2.3 Å, and another search could end elsewhere.", "In the joined cell, through much of the slab of RbGeI₃, some distances between neighbours have changed by about 0.4 Å beyond any strain, so it may no longer have the structure that is named."]}, "run_times": ["structure search with the learned potential PET-MAD and D3 (126 atoms): 253 s on 16 vCPUs (AMD EPYC).", "r²SCAN+rVV10 potentials and edges of a bulk crystal in our DFT code, 2 runs (5 to 8 atoms): 4 to 12 s each on 16 vCPUs (AMD EPYC, Intel Xeon).", "HSE06 band edges of a bulk crystal in our DFT code, 2 runs (5 to 8 atoms): 5 to 18 s each on 16 vCPUs (AMD EPYC).", "r²SCAN+rVV10 relaxation of a slab in our DFT code, 3 runs (30 to 126 atoms): 53 to 559 s each on 16 vCPUs (Intel Xeon).", "r²SCAN+rVV10 single point of a slab in our DFT code, 3 runs (30 to 126 atoms): 31 to 371 s each on 16 vCPUs (Intel Xeon)."]}